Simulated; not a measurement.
{"material": "amorphous Si₈₅Mg₁₅ oxide", "family": "silicate, aluminate and oxynitride glasses", "design": {"Al": 0, "Mg": 15, "Sr": 0, "La": 0, "Y": 0, "Sc": 0, "Ta": 0, "Ti": 0, "nitrogen": 0}, "nominal_atomic_percent": {"Si": 29.82, "Mg": 5.26, "O": 64.91}, "method": "One small cell of this glass, which a learned potential quenched from the melt. r²SCAN in the DFT code relaxed the atoms without spin, in a cell whose volume the potential had set, and HSE06 was run on the result. A gap lies between a cell's highest filled and lowest empty levels at Γ, so tail and defect states count. The formation energy is from the elements' crystals and O₂ and N₂ molecules, with no correction. The quench is many orders of magnitude faster than any real melt's, and the glass has no hydrogen or pores, so a deposited film may be denser or lighter. This composition may crystallise or unmix when it is really melted.", "check_against_measurements": "None of these values has been checked against measurements.", "atoms_in_the_cell": {"Mg": 4, "O": 52, "Si": 24}, "shows_crystalline_order": false, "formation_energy_ev_per_atom": -2.909, "r2scan_gap_ev": 4.798, "hse06_gap_ev": 5.884, "relaxation": {"converged": true, "steps": 7, "energy_change_ev": -0.102, "largest_force_left_ev_per_angstrom": 0.042}, "structure_from_the_learned_potential": {"cubic_cell_side_angstrom": 10.555, "positions_angstrom": {"Mg": [[9.16, 1.593, 9.137], [10.536, 10.457, 0.706], [3.256, 9.181, 0.197], [6.893, 2.54, 6.884]], "O": [[6.886, 4.857, 4.31], [8.551, 3.491, 6.828], [1.867, 0.67, 7.31], [10.238, 3.814, 1.293], [4.891, 5.642, 6.106], [1.088, 4.999, 3.164], [5.746, 1.691, 5.686], [4.753, 6.082, 3.526], [10.432, 1.353, 2.487], [3.258, 3.963, 7.338], [6.437, 7.412, 4.998], [5.602, 5.96, 10.238], [10.166, 9.906, 7.117], [0.278, 6.442, 1.126], [1.84, 2.568, 3.768], [6.566, 10.052, 4.54], [6.65, 10.461, 1.644], [7.286, 3.917, 9.956], [7.012, 5.174, 1.671], [5.845, 2.126, 0.631], [8.997, 1.534, 0.514], [2.464, 2.448, 9.244], [7.101, 8.485, 0.145], [3.317, 4.913, 9.792], [0.309, 3.816, 5.482], [0.122, 4.992, 7.788], [0.914, 7.061, 9.207], [3.085, 8.134, 3.465], [1.38, 8.908, 0.661], [2.778, 4.72, 4.972], [0.466, 0.713, 9.601], [3.472, 6.464, 1.333], [1.91, 10.49, 3.226], [8.312, 8.326, 8.206], [5.149, 1.349, 3.103], [5.253, 8.219, 2.0], [4.098, 0.15, 0.877], [1.752, 9.257, 5.519], [5.056, 3.041, 8.862], [10.397, 7.346, 6.823], [7.721, 8.412, 2.881], [8.21, 6.296, 10.003], [0.324, 0.86, 5.103], [2.319, 6.36, 7.011], [8.591, 8.663, 5.481], [4.032, 10.287, 4.826], [9.15, 5.521, 3.008], [8.265, 3.048, 2.777], [0.068, 2.464, 7.897], [7.233, 1.675, 8.726], [3.717, 7.703, 9.634], [9.642, 8.508, 10.474]], "Si": [[4.117, 7.212, 2.604], [1.003, 1.205, 3.669], [9.407, 2.462, 1.74], [0.903, 10.425, 6.271], [5.335, 0.874, 1.549], [7.798, 4.617, 2.977], [1.308, 1.564, 8.554], [5.383, 0.64, 4.568], [10.104, 3.735, 6.93], [6.359, 2.588, 9.744], [6.707, 8.872, 1.67], [10.475, 5.229, 2.103], [5.763, 5.969, 4.765], [1.476, 4.031, 4.376], [8.279, 7.902, 9.78], [7.332, 8.654, 4.475], [0.839, 6.436, 7.711], [3.534, 3.606, 8.872], [0.523, 7.666, 0.102], [7.024, 5.353, 0.063], [2.755, 9.516, 4.249], [9.313, 8.526, 6.914], [3.33, 5.238, 6.376], [4.017, 6.31, 10.324]]}}, "structure_relaxed_by_dft": {"cubic_cell_side_angstrom": 10.555, "positions_angstrom": {"Mg": [[9.159, 1.733, 9.211], [10.531, 10.465, 0.702], [3.274, 9.217, 0.124], [6.968, 2.46, 6.863]], "O": [[6.886, 4.91, 4.315], [8.554, 3.534, 6.811], [1.864, 0.638, 7.346], [10.232, 3.798, 1.337], [4.894, 5.646, 6.11], [1.102, 5.055, 3.167], [5.741, 1.695, 5.687], [4.715, 6.091, 3.535], [10.39, 1.338, 2.541], [3.289, 3.928, 7.323], [6.384, 7.454, 4.998], [5.58, 5.919, 10.217], [10.208, 9.829, 7.101], [0.291, 6.434, 1.101], [1.804, 2.598, 3.759], [6.624, 10.084, 4.521], [6.642, 10.433, 1.65], [7.315, 3.894, 9.981], [6.989, 5.196, 1.678], [5.885, 2.103, 0.646], [8.981, 1.527, 0.567], [2.446, 2.45, 9.237], [7.084, 8.468, 0.135], [3.265, 4.941, 9.752], [0.308, 3.863, 5.479], [0.16, 4.958, 7.837], [0.9, 7.095, 9.187], [3.067, 8.16, 3.406], [1.388, 8.924, 0.619], [2.791, 4.723, 4.968], [0.423, 0.764, 9.611], [3.457, 6.444, 1.322], [1.927, 10.533, 3.232], [8.349, 8.286, 8.211], [5.165, 1.348, 3.098], [5.242, 8.197, 1.976], [4.092, 0.163, 0.878], [1.793, 9.262, 5.504], [5.044, 3.059, 8.929], [10.395, 7.266, 6.792], [7.705, 8.378, 2.878], [8.201, 6.28, 10.015], [0.358, 0.862, 5.139], [2.332, 6.332, 7.03], [8.59, 8.619, 5.482], [4.079, 10.265, 4.79], [9.145, 5.531, 2.994], [8.228, 3.07, 2.789], [0.05, 2.452, 7.864], [7.244, 1.698, 8.722], [3.719, 7.696, 9.632], [9.628, 8.494, 10.501]], "Si": [[4.1, 7.21, 2.581], [0.996, 1.217, 3.691], [9.38, 2.462, 1.788], [0.932, 10.398, 6.278], [5.339, 0.864, 1.552], [7.78, 4.647, 2.979], [1.286, 1.573, 8.546], [5.415, 0.65, 4.557], [10.109, 3.75, 6.923], [6.361, 2.585, 9.755], [6.694, 8.847, 1.668], [10.475, 5.234, 2.104], [5.744, 5.998, 4.762], [1.475, 4.061, 4.372], [8.275, 7.881, 9.791], [7.328, 8.652, 4.467], [0.855, 6.408, 7.721], [3.524, 3.607, 8.879], [0.524, 7.675, 0.091], [7.008, 5.339, 0.066], [2.78, 9.531, 4.219], [9.334, 8.468, 6.903], [3.34, 5.222, 6.38], [3.997, 6.306, 10.313]]}}, "run_times": ["a learned potential's quench at 7 K/ps in LAMMPS, 4 melts to a run, 4 runs (399 atoms): 3,526 to 4,240 s each on 4 vCPUs (AMD EPYC, Intel Xeon).", "a learned potential's quench of 6 small cells in LAMMPS (80 atoms): 248 s on 4 vCPUs (AMD EPYC).", "r²SCAN relaxation, 6 runs (80 to 82 atoms): 22 to 57 s each on 16 vCPUs (AMD EPYC).", "r²SCAN single point, 6 runs (80 to 82 atoms): 6 to 34 s each on 16 vCPUs (AMD EPYC, Intel Xeon).", "HSE06 single point, 6 runs (80 to 82 atoms): 16 to 47 s each on 16 vCPUs (AMD EPYC, Intel Xeon)."]}